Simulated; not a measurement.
{"reaction": "VOCl3 + HI → V(OH)Cl3I", "what": "Addition in the gas: the H–I bond of HI adds across V=O, with I going to V.", "about": "One reaction of two uncharged molecules in the gas. The first is a precursor for atomic layer or chemical vapour deposition, a fragment of one or the product of its earlier exchanges, and the other a co-reactant, etchant, by-product or radical that it may meet. Such reactions run where doses overlap, and are only analogues of those on a surface. The reaction was listed by rule, so the same pair may react faster in another way, and its molecules may never have been made. Each is taken as a monomer, though some, such as BH3 and many of Al's, dimerise. Formulas show which atoms are joined, and no multiple bonds.", "method": {"program": "PySCF 2.15.1, in Gaussian basis sets with density fitting. Elements beyond Kr have scalar-relativistic core potentials, and lighter ones no relativity.", "search": "The learned potential OrbMol-v2 searched each molecule's shapes, conformers and spins. It sought the path from random guesses with the bonds half made, and by drawing the free molecules together, and followed each saddle down on both sides. Isomers of one complex are taken to interconvert freely.", "structures": "The lowest few forms of each molecule and the lowest path's saddles were relaxed in ωB97X-D3(BJ), in def2-TZVP with def2-SVP on C and H. So were that path's intermediates, and the reactants' complex and the deepest one where the potential binds them by over 34 kJ/mol, in one whole spin. That functional also gave the harmonic vibrations (by finite differences), the dipoles, the Mayer bond orders and the Hirshfeld charges, whose free atoms are spherical, spin-restricted Hartree–Fock ones.", "energies": "Single points on those structures in def2-TZVPD, with no counterpoise correction. ωB97M-V is the main method, and each molecule has the spin that is lowest in it. Open shells are unrestricted, and so is a singlet saddle, pair's complex or molecule with a partly filled d shell, where ωB97X-D3(BJ) finds that lower. Those states were tested for stability only in that functional, from which the others start. The d⁰ molecules of Cr, Ru and Os were tested too, unless a doubt says otherwise, but are taken as open shells only where all four functionals prefer that by 8 kJ/mol or more, since exact exchange favours it. Other singlet molecules are restricted and untested. r²SCAN has no exact exchange, and usually puts barriers too low. Spin–orbit coupling is left out, but for the levels of free O, OH and halogen atoms, which are from separate first-order PBE0 runs in our DFT code.", "CCSD(T)": "On restricted Hartree–Fock orbitals with a frozen core, in def2-TZVPP, plus MP2's change on going to def2-QZVPP. It isn't extrapolated to a complete basis. Transition metals' outer s and p shells, and the d shells of Ga to Br and In to I, are correlated in these valence bases with no counterpoise correction, which overbinds their saddles and complexes (by up to 26 kJ/mol, or 39%, in a few tests in MP2).", "thermal_terms": "Ideal gases at 1 bar, of rigid rotors with unscaled harmonic vibrations, each in one conformer. The entropy of modes under about 100 cm⁻¹ is damped by Grimme's formula. All the methods share these terms.", "rates": "Transition-state theory from the free reactants over each saddle, with Eckart's tunnelling. That is in series with their meeting, as hard spheres 5 Å across, and with the products' parting, by detailed balance with such a meeting (or for a single product, with its falling apart at kT/h). They're forward rates, in the limit of high pressure, with any complex in a steady state. An error of 10 kJ/mol changes one eightfold at 300 °C. The shared entropies' error can be tenfold too, and isn't in the spread."}, "known_errors": ["Against measurements on small molecules, ωB97M-V missed three of our five marks. Its reaction enthalpies are off by 7 kJ/mol on average (8%) in 27 cases with no transition metal, which passed, and by 20 (24%) in 14 with one, which missed. Its 16 rates of abstraction are off threefold on average, which passed. Its 12 other rates are off twentyfold, and their changes between like cases by 106%, which missed. The worst are its only two of transition metals: Ti(NMe2)4 with NH3 is ten million times too slow, for no known reason, and Fe(CO)4 with H2, which changes spin, 20,000 times too fast. Its 20 activation energies are off by 7 kJ/mol (42%), which missed. In that order CCSD(T), which lacks that Ti case, is off by 6%, 16%, elevenfold, eightfold and 21%. Four more cases have no calculated rate. Nearly all the rates are of silanes and germanes, and none is of Mo, W, Ru, Rh or Ir, nor of an exchange between centres, a silylation, an addition to an oxo or a transfer of O.", "In 47 random cases with a rate, most of them small, a separate search from other random starts gave one over ten times higher in 1 (2%), by 300,000 times, and over ten times lower in 2.", "DFT refines only the potential's lowest saddle for a stage, unless that fails. "], "molecules": {"VOCl3": {"spin": "singlet", "charges_e": ["V +0.45"], "dipole_D": 0.34, "symmetry_number": 3}, "HI": {"spin": "singlet", "reacting_bonds": ["H–I 1.61 Å, order 0.99"], "dipole_D": 0.51, "symmetry_number": 1}, "V(OH)Cl3I": {"spin": "singlet", "reacting_bonds": ["V–I 2.60 Å, order 1.09", "H–O 0.97 Å, order 0.92"], "charges_e": ["V +0.34"], "dipole_D": 2.08, "symmetry_number": 1}}, "the_parted_bond_in_the_product": "H–I 2.69 Å, order 0.04", "reaction_enthalpy_at_298_K_kJ_mol": {"ωB97M-V": 84.6, "PW6B95-D3(BJ)": 59.1, "PBE0-D3(BJ)": 59.2, "r²SCAN-D4": 53.6, "CCSD(T)": 78.9, "range": "31.0 kJ/mol, 46% of their mean size", "signs": "agree"}, "of_which_zero_point_kJ_mol": 14.2, "reaction_entropy_at_298_K_J_mol_K": -141.0, "ωB97M-V_reaction_free_energy_at_1_bar_kJ_mol": {"100 °C": 137.6, "200 °C": 152.0, "300 °C": 166.3, "400 °C": 180.6}, "paths": [{"whole_spin": "singlet", "tries": 192, "path": "The lowest found. A lower one may exist.", "stages": [{"saddle_between": "the reactants' complex and the product, by descents in DFT", "imaginary_mode_cm-1": "961i", "enthalpy_over_the_free_reactants_at_298_K_kJ_mol": {"ωB97M-V": 115.0, "PW6B95-D3(BJ)": 90.5, "PBE0-D3(BJ)": 82.4, "r²SCAN-D4": 71.2, "CCSD(T)": 110.0, "range": "43.8 kJ/mol, 47% of their mean size", "signs": "agree"}, "of_which_zero_point_kJ_mol": -1.0, "entropy_at_298_K_J_mol_K": -143.0, "parting": ["H–I 1.95 Å, order 0.42"], "forming": ["V–I 2.98 Å, order 0.65", "H–O 1.15 Å, order 0.49"], "charge_on_the_first_reactants_atoms_e": 0.02, "structure_Å": "V 0.00 0.00 0.00; Cl -0.24 -0.59 2.03; Cl 2.07 0.44 0.09; Cl -1.49 1.52 -0.02; O -0.38 -1.34 -0.85; I 0.30 0.70 -2.88; H -0.21 -0.91 -1.91"}]}], "rates": {"°C": [100, 200, 300, 400], "log10_rate_constant_cm3_per_molecule_and_s": {"ωB97M-V": [-29.8, -26.3, -24.0, -22.4], "PW6B95-D3(BJ)": [-26.3, -23.6, -21.8, -20.5], "PBE0-D3(BJ)": [-25.2, -22.7, -21.1, -19.9], "r²SCAN-D4": [-23.6, -21.5, -20.0, -19.0], "CCSD(T)": [-29.1, -25.8, -23.6, -22.0], "range": [6.2, 4.8, 4.0, 3.4]}, "ωB97M-V_log10_chance_per_collision": [-20.2, -16.8, -14.5, -12.9], "ωB97M-V_limited_at_300_°C_by": "a saddle", "ωB97M-V_tunnelling_factor_at_the_highest_saddle": [1.9, 1.5, 1.3, 1.2]}, "doubts": ["A single product has to lose its energy in collisions, so at a reactor's low pressure the rate can be far lower, or the product may fall apart in another way."], "run_times": ["search over shapes, conformers and spins, with the learned potential OrbMol-v2, 3 runs (2 to 7 atoms): 7 to 27 s each on 4 vCPUs (AMD EPYC, Intel Xeon).", "ωB97X-D3(BJ) relaxations and vibrations, and single points in four functionals, in PySCF, 2 runs (5 to 7 atoms): 162 to 1,283 s each on 8 vCPUs (AMD EPYC).", "ωB97X-D3(BJ) relaxations and vibrations, and single points in four functionals, in PySCF (2 atoms): 11 s on 4 vCPUs (AMD EPYC).", "search for a reaction's path, with the learned potential OrbMol-v2, 2 runs (7 atoms): 131 to 344 s each on 16 vCPUs (AMD EPYC).", "ωB97X-D3(BJ) saddle search and vibrations, and single points in four functionals, in PySCF (7 atoms): 1,949 s on 8 vCPUs (Intel Xeon).", "CCSD(T) in a triple-zeta basis, and MP2 in that and a quadruple-zeta one, in PySCF, 2 runs (7 atoms): 1,745 to 1,909 s each on 16 vCPUs (AMD EPYC).", "CCSD(T) in a triple-zeta basis, and MP2 in that and a quadruple-zeta one, in PySCF (5 atoms): 396 s on 8 vCPUs (AMD EPYC).", "CCSD(T) in a triple-zeta basis, and MP2 in that and a quadruple-zeta one, in PySCF (2 atoms): 5 s on 4 vCPUs (AMD EPYC)."]}